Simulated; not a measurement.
{"material": "Pnma SrZnO₂(100) on P6₃mc Al₄SiC₄(10-10)", "family": "junctions of semiconductors and insulators", "design": {"substrate": "Al4SiC4", "film": "SrZnO2", "fit": 1}, "method": "One abrupt interface between two stoichiometric slabs in vacuum, at 0 K, with the film strained to the substrate. Indices are on the axes of each space group's standard setting. Each crystal was relaxed beforehand in r²SCAN+rVV10 in VASP. The learned potential PET-MAD ranked its faces and endings, and with D3 chose the arrangement, and but for magnetic metals and some other magnets set the film's thinning and inner displacements and each slab's far face, which DFT holds as they are. r²SCAN+rVV10 in our DFT code (PAW, 480 eV, dipole correction) relaxed up to 6 Å on each side of the interface, and the same atoms of each slab alone, for up to three pairs of endings. The values are those of the pair with the highest work of separation less the cost of its two cuts, which is the potential's less what the bare slabs gain in DFT. Band edges are those of the unstrained bulk crystals in HSE06, plus any spin–orbit shift from r²SCAN in VASP, lined up by the atoms' potentials in each slab's middle, and followed to the interface along any field there.", "check_against_measurements": {"summary": "The valence offsets were compared with published measurements on 103 pairs, whatever face was measured, and the conduction offsets on 40, many of them derived from measured gaps. They were 0.91 and 0.93 eV off (root mean square). Half of the valence offsets were within 0.38 eV, but 19 missed by over 1 eV, and the worst by 3.9 eV. Sorted afterwards, those with a face that is said to be made neutral by a partly filled plane, or with a warning of a field, did no better than predicting no change, and those with a gap of over 6 eV were about 1.2 eV off. The work and the dipole are unchecked. About a fifth of the library was added after this comparison: most of its magnets, ordered alloys and semimetals, every crystal of over 24 atoms, and those with Pr, Nd or a noble gas.", "properties": {"valence offset": {"bar": "missed, with a mean error in a change of 0.92 eV, against a bar of 0.35 and 1.76 for predicting no change", "least_change_taken_as_resolved": "0.95 eV"}, "conduction offset": {"bar": "missed, with a mean error in a change of 0.70 eV, against a bar of 0.35 and 1.42 for predicting no change", "least_change_taken_as_resolved": "0.95 eV"}}}, "warnings": ["Nothing tests how far the two crystals would react in time, or whether this interface could be grown. Other faces, endings or oxygen contents can give very different values."], "caution": "Some of these results are doubtful; see the notes after them.", "substrate": {"formula": "Al4SiC4", "space_group": "P6_3mc", "lattice_lengths_A": [3.27, 3.27, 21.644], "face": "(10-10)", "cells_in_the_ending": 1, "outer_planes_before_relaxing": "Al₃C₂, Al₂Si₂C₄ at 0.9 Å, Al₃C₂ at 1.9 Å, Al₃C₂ at 2.8 Å", "on_the_relaxed_bare_face": "each element's outermost atom lies at a depth of 0.0 Å for C, 0.0 Å for Al and 1.1 Å for Si", "hse06_gap_eV": 1.93, "r2scan_rvv10_gap_without_spin_orbit_coupling_eV": 1.44, "spin_orbit_coupling_included": false, "bare_ionisation_energy_eV": 5.06, "bare_electron_affinity_eV": 3.13}, "film": {"formula": "SrZnO2", "space_group": "Pnma", "lattice_lengths_A": [5.791, 3.333, 11.318], "face": "(100)", "cells_in_the_ending": 1, "outer_planes_before_relaxing": "Zn, SrO at 0.5 Å, O at 1.4 Å, O at 2.0 Å (the cut goes through a plane of SrZnO₂, and leaves it partly filled, with SrO)", "on_the_relaxed_bare_face": "each element's outermost atom lies at a depth of 0.0 Å for O, 0.1 Å for Zn and 0.8 Å for Sr", "note": "The lattice lengths are the unstrained crystal's, and the bare levels the strained film's.", "hse06_gap_eV": 3.86, "r2scan_rvv10_gap_without_spin_orbit_coupling_eV": 2.74, "spin_orbit_coupling_included": true, "bare_ionisation_energy_eV": 4.91, "bare_electron_affinity_eV": 1.05}, "fit": "2 cells of SrZnO₂(100) on 1 of Al₄SiC₄(10-10), with [010] along [1-210], in 70.8 Å² and 256 atoms; the film is strained by −1.9% and −4.4% in the plane and +2.5% along its normal", "values": {"valence_offset_eV": -0.51, "conduction_offset_eV": 1.41, "work_of_separation_J_per_m2": 1.86, "shortest_distance_across_A": 1.73, "interface_dipole_eV": -0.67, "alignment": "straddling (type I), with the lower conduction edge in Al₄SiC₄ and the higher valence edge in Al₄SiC₄"}, "standard_errors": {}, "definitions": {"valence_offset_eV": "The film's valence edge less the substrate's.", "conduction_offset_eV": "The film's conduction edge less the substrate's.", "work_of_separation_J_per_m2": "The energy to part the interface into two relaxed slabs, with the film still strained.", "shortest_distance_across_A": "The shortest distance between an atom of the substrate and one of the film.", "interface_dipole_eV": "How far joining raises the film's levels against the substrate's, from where a common vacuum level puts them."}, "search": ["the learned potential PET-MAD, with D3's dispersion, relaxed 32 placings of 2 pairs of endings, and has a work of separation of 1.90 J/m² for this one", "Al₄SiC₄ ends, before relaxing and in one cell of its face, in Al₃C₂, Al₂Si₂C₄ at 0.9 Å, Al₃C₂ at 1.9 Å, Al₃C₂ at 2.8 Å", "SrZnO₂ ends, before relaxing and in one cell of its face, in Zn, SrO at 0.5 Å, O at 1.4 Å, O at 2.0 Å (the cut goes through a plane of SrZnO₂, and leaves it partly filled, with SrO)"], "other_endings": ["in the same DFT with SrZnO₂ ending in SrO, Zn at 0.6 Å, O at 1.5 Å, O at 2.1 Å (the cut goes through a plane of SrZnO₂, and leaves it partly filled, with SrO), which ranks 0.19 J/m² behind: valence offset −0.96 eV, conduction offset +0.97 eV, dipole −1.62 eV and work of separation 1.78 J/m², with a bare ionisation energy of 4.40 eV for SrZnO₂ and O–Al nearest across (its joined cell's furthest atom, of Zn, moved 2.41 Å; less sure, for a field in a slab, next to no gap in the joined cell, states deep in a bare slab's gap, a rearranged joined cell and the start of a reaction or of mixing)"], "bonding": "shortest distance across 1.73 Å (O–Al, the film's atom first); contacts within 1.17 times their covalent radii and 0.7 Å of both atoms' shortest: O–Al 2.8 per nm² at 1.73–1.75 Å, Zn–C 2.8 per nm² at 2.04–2.06 Å, Sr–C 2.8 per nm² at 2.76–3.00 Å, Sr–Al 1.4 per nm² at 3.37 Å", "structure": {"cell_A": [[3.27, 0.0, 0.0], [0.0, 21.644, 0.0], [0.0, 0.0, 57.6]], "symbols": "Al Al Al C C Al Al Si Si C C C C Al Al Al C C Al Al Al C C Al Al Si Si C C C C Al Al Al C C Al Al Al C C Al Al Si Si C C C C Al Al Al C C Al Al Al C C Al Al Si Si C C C C Al Al Al C C Al Al Al C C Al Al Si Si C C C C Al Al Al C C Al Al Al C C Al Al Si Si C C C C Al Al Al C C Al Al Al C C Al Al Si Si C C C C Al Al Al C C Al Al Al C C Al Al Si Si C C C C Al Al Al C C Zn O Sr O O Sr Zn O O Zn Sr O O Sr Zn O O Zn Sr O O Sr Zn O O Zn Sr O O Sr Zn O O Zn Sr O O Sr Zn O O Zn Sr O O Sr Zn O O Zn Sr O O Sr O Zn Zn O Sr O O Sr Zn O O Zn Sr O O Sr Zn O O Zn Sr O O Sr Zn O O Zn Sr O O Sr Zn O O Zn Sr O O Sr Zn O O Zn Sr O O Sr Zn O O Zn Sr O O Sr O Zn", "substrate_atoms": 144, "positions_from_the_learned_potential_A": [[3.27, 9.3, 6.6], [3.26, 4.3, 7.02], [3.27, 13.11, 6.87], [3.27, 6.15, 7.07], [3.27, 11.26, 6.57], [1.63, 21.41, 7.5], [1.63, 11.01, 7.57], [1.63, 17.73, 7.95], [1.63, 6.82, 7.65], [1.64, 19.44, 7.53], [1.63, 8.72, 7.41], [1.63, 14.05, 7.75], [1.63, 3.31, 7.76], [3.27, 19.76, 8.52], [3.27, 15.06, 8.56], [3.27, 2.26, 8.48], [3.27, 17.05, 8.64], [3.27, 0.3, 8.31], [1.63, 9.03, 9.39], [1.64, 4.34, 9.54], [1.64, 13.1, 9.57], [1.64, 6.32, 9.61], [1.63, 11.21, 9.49], [3.27, 0.04, 10.34], [3.27, 10.83, 10.44], [3.27, 17.68, 10.55], [3.27, 6.87, 10.48], [3.27, 19.52, 10.43], [3.27, 8.74, 10.4], [3.27, 14.15, 10.5], [3.27, 3.29, 10.48], [1.63, 19.9, 11.39], [1.63, 15.11, 11.41], [1.63, 2.33, 11.37], [1.63, 17.08, 11.42], [1.63, 0.39, 11.31], [0.0, 9.04, 12.33], [0.0, 4.31, 12.33], [0.0, 13.14, 12.33], [0.0, 6.26, 12.33], [0.0, 11.23, 12.33], [1.64, 0.05, 13.27], [1.64, 10.88, 13.27], [1.64, 17.68, 13.27], [1.64, 6.86, 13.27], [1.64, 19.54, 13.27], [1.64, 8.71, 13.27], [1.64, 14.15, 13.27], [1.64, 3.33, 13.27], [0.0, 19.86, 14.22], [0.0, 15.13, 14.22], [0.0, 2.32, 14.22], [0.0, 17.09, 14.22], [0.0, 0.41, 14.22], [1.64, 9.04, 15.16], [1.64, 4.31, 15.16], [1.64, 13.14, 15.16], [1.64, 6.26, 15.16], [1.64, 11.23, 15.16], [0.0, 0.05, 16.11], [0.0, 10.88, 16.11], [0.0, 17.68, 16.11], [0.0, 6.86, 16.11], [0.0, 19.54, 16.11], [0.0, 8.71, 16.11], [0.0, 14.15, 16.11], [0.0, 3.33, 16.11], [1.63, 19.86, 17.05], [1.63, 15.13, 17.05], [1.63, 2.32, 17.05], [1.63, 17.09, 17.05], [1.63, 0.41, 17.05], [0.0, 9.04, 17.99], [0.0, 4.31, 17.99], [0.0, 13.14, 17.99], [0.0, 6.26, 17.99], [0.0, 11.23, 17.99], [1.63, 0.05, 18.94], [1.63, 10.88, 18.94], [1.63, 17.68, 18.94], [1.63, 6.86, 18.94], [1.63, 19.54, 18.94], [1.63, 8.71, 18.94], [1.63, 14.15, 18.94], [1.63, 3.33, 18.94], [3.27, 19.86, 19.88], [3.27, 15.13, 19.88], [3.27, 2.32, 19.88], [3.27, 17.09, 19.88], [3.27, 0.41, 19.88], [1.64, 9.04, 20.83], [1.64, 4.31, 20.83], [1.64, 13.14, 20.83], [1.64, 6.26, 20.83], [1.64, 11.23, 20.83], [0.0, 0.05, 21.77], [0.0, 10.88, 21.77], [0.0, 17.68, 21.77], [0.0, 6.86, 21.77], [0.0, 19.54, 21.77], [0.0, 8.71, 21.77], [0.0, 14.15, 21.77], [0.0, 3.33, 21.77], [1.63, 19.86, 22.71], [1.63, 15.13, 22.71], [1.63, 2.32, 22.71], [1.63, 17.09, 22.71], [1.63, 0.41, 22.71], [3.23, 9.1, 23.67], [3.27, 4.29, 23.59], [3.26, 13.14, 23.66], [3.25, 6.27, 23.6], [3.22, 11.21, 23.75], [1.67, 0.01, 24.6], [1.58, 10.89, 24.75], [1.66, 17.71, 24.58], [1.61, 6.87, 24.45], [1.67, 19.56, 24.63], [1.6, 8.71, 24.67], [1.63, 14.11, 24.58], [1.64, 3.33, 24.5], [0.04, 19.88, 25.65], [0.01, 15.15, 25.47], [0.03, 2.28, 25.43], [0.04, 17.14, 25.49], [0.04, 0.4, 25.54], [1.56, 9.01, 26.59], [1.65, 4.24, 26.37], [1.61, 13.08, 26.61], [1.61, 6.18, 26.29], [1.5, 11.11, 26.79], [0.09, 0.15, 27.46], [3.11, 10.67, 27.81], [0.07, 17.77, 27.42], [3.23, 6.82, 26.93], [0.09, 19.65, 27.6], [3.21, 8.47, 27.57], [0.01, 14.2, 27.32], [0.03, 3.3, 27.21], [1.73, 20.12, 28.65], [1.66, 15.26, 27.96], [1.69, 2.37, 28.06], [1.71, 17.14, 28.21], [1.73, 0.56, 28.47], [2.18, 0.51, 50.93], [0.54, 21.1, 51.03], [2.18, 19.27, 50.26], [2.17, 1.83, 49.66], [0.54, 18.08, 49.07], [0.54, 0.7, 48.2], [2.18, 3.24, 48.41], [2.18, 20.44, 48.0], [0.54, 4.17, 47.9], [0.54, 19.44, 47.57], [2.17, 16.87, 47.55], [2.17, 1.86, 46.75], [0.54, 18.26, 46.08], [0.54, 3.2, 45.4], [2.17, 0.62, 45.28], [2.17, 15.88, 45.02], [0.54, 21.29, 44.88], [0.54, 16.85, 44.62], [2.17, 19.42, 44.54], [2.17, 2.03, 43.82], [0.54, 18.06, 43.12], [0.54, 0.67, 42.4], [2.17, 3.23, 42.31], [2.17, 20.44, 42.05], [0.54, 4.21, 41.92], [0.54, 19.47, 41.65], [2.17, 16.9, 41.57], [2.18, 1.83, 40.85], [0.54, 18.26, 40.15], [0.54, 3.19, 39.43], [2.17, 0.62, 39.35], [2.17, 15.88, 39.09], [0.54, 21.29, 38.95], [0.54, 16.85, 38.69], [2.17, 19.42, 38.61], [2.17, 2.03, 37.88], [0.54, 18.06, 37.19], [0.54, 0.67, 36.46], [2.17, 3.23, 36.38], [2.17, 20.44, 36.11], [0.54, 4.21, 35.99], [0.54, 19.49, 35.67], [2.17, 16.9, 35.67], [2.15, 1.86, 34.92], [0.52, 18.21, 34.24], [0.43, 3.15, 33.31], [2.05, 0.54, 33.52], [2.15, 15.84, 33.34], [0.43, 21.12, 33.22], [0.52, 16.73, 32.83], [2.11, 19.31, 32.71], [1.98, 1.81, 31.98], [0.22, 17.69, 31.23], [0.28, 0.41, 30.79], [1.82, 19.95, 30.37], [1.84, 17.77, 30.13], [2.18, 11.33, 50.93], [0.54, 10.27, 51.03], [2.18, 8.45, 50.26], [2.17, 12.65, 49.66], [0.54, 7.26, 49.07], [0.54, 11.52, 48.2], [2.18, 14.06, 48.41], [2.18, 9.61, 48.0], [0.54, 14.99, 47.9], [0.54, 8.62, 47.57], [2.17, 6.04, 47.55], [2.17, 12.68, 46.75], [0.54, 7.44, 46.08], [0.54, 14.02, 45.4], [2.17, 11.44, 45.28], [2.17, 5.06, 45.02], [0.54, 10.47, 44.88], [0.54, 6.03, 44.62], [2.17, 8.6, 44.54], [2.17, 12.85, 43.82], [0.54, 7.24, 43.12], [0.54, 11.49, 42.4], [2.17, 14.06, 42.31], [2.17, 9.62, 42.05], [0.54, 15.03, 41.92], [0.54, 8.65, 41.65], [2.17, 6.08, 41.57], [2.18, 12.65, 40.85], [0.54, 7.44, 40.15], [0.54, 14.01, 39.43], [2.17, 11.44, 39.35], [2.17, 5.06, 39.09], [0.54, 10.47, 38.95], [0.54, 6.03, 38.69], [2.17, 8.6, 38.61], [2.17, 12.85, 37.88], [0.54, 7.24, 37.19], [0.54, 11.49, 36.46], [2.17, 14.06, 36.38], [2.17, 9.62, 36.11], [0.54, 15.03, 35.99], [0.54, 8.62, 35.73], [2.18, 6.05, 35.55], [2.2, 12.61, 34.98], [0.55, 7.42, 34.18], [0.64, 14.01, 33.59], [2.33, 11.49, 33.45], [2.16, 5.17, 32.86], [0.68, 10.5, 32.98], [0.53, 6.11, 32.41], [2.21, 8.63, 32.78], [2.45, 12.91, 32.04], [0.57, 7.68, 31.17], [0.88, 11.84, 30.78], [2.74, 10.44, 29.51], [0.03, 8.42, 29.59]], "relaxed_positions_A": [[3.27, 9.3, 6.6], [3.26, 4.3, 7.02], [3.27, 13.11, 6.87], [3.27, 6.15, 7.07], [3.27, 11.26, 6.57], [1.63, 21.41, 7.5], [1.63, 11.01, 7.57], [1.63, 17.73, 7.95], [1.63, 6.82, 7.65], [1.64, 19.44, 7.53], [1.63, 8.72, 7.41], [1.63, 14.05, 7.75], [1.63, 3.31, 7.76], [3.27, 19.76, 8.52], [3.27, 15.06, 8.56], [3.27, 2.26, 8.48], [3.27, 17.05, 8.64], [3.27, 0.3, 8.31], [1.63, 9.03, 9.39], [1.64, 4.34, 9.54], [1.64, 13.1, 9.57], [1.64, 6.32, 9.61], [1.63, 11.21, 9.49], [3.27, 0.04, 10.34], [3.27, 10.83, 10.44], [3.27, 17.68, 10.55], [3.27, 6.87, 10.48], [3.27, 19.52, 10.43], [3.27, 8.74, 10.4], [3.27, 14.15, 10.5], [3.27, 3.29, 10.48], [1.63, 19.9, 11.39], [1.63, 15.11, 11.41], [1.63, 2.33, 11.37], [1.63, 17.08, 11.42], [1.63, 0.39, 11.31], [0.0, 9.04, 12.33], [0.0, 4.31, 12.33], [0.0, 13.14, 12.33], [0.0, 6.26, 12.33], [0.0, 11.23, 12.33], [1.64, 0.05, 13.27], [1.64, 10.88, 13.27], [1.64, 17.68, 13.27], [1.64, 6.86, 13.27], [1.64, 19.54, 13.27], [1.64, 8.71, 13.27], [1.64, 14.15, 13.27], [1.64, 3.33, 13.27], [0.0, 19.86, 14.22], [0.0, 15.13, 14.22], [0.0, 2.32, 14.22], [0.0, 17.09, 14.22], [0.0, 0.41, 14.22], [1.64, 9.04, 15.16], [1.64, 4.31, 15.16], [1.64, 13.14, 15.16], [1.64, 6.26, 15.16], [1.64, 11.23, 15.16], [0.0, 0.05, 16.11], [0.0, 10.88, 16.11], [0.0, 17.68, 16.11], [0.0, 6.86, 16.11], [0.0, 19.54, 16.11], [0.0, 8.71, 16.11], [0.0, 14.15, 16.11], [0.0, 3.33, 16.11], [1.63, 19.86, 17.05], [1.63, 15.13, 17.05], [1.63, 2.32, 17.05], [1.63, 17.09, 17.05], [1.63, 0.41, 17.05], [0.0, 9.04, 17.99], [0.0, 4.31, 17.99], [0.0, 13.14, 17.99], [0.0, 6.26, 17.99], [0.0, 11.23, 17.99], [1.63, 0.05, 18.94], [1.63, 10.88, 18.94], [1.63, 17.68, 18.94], [1.63, 6.86, 18.94], [1.63, 19.54, 18.94], [1.63, 8.71, 18.94], [1.63, 14.15, 18.94], [1.63, 3.33, 18.94], [3.27, 19.86, 19.88], [3.27, 15.13, 19.88], [3.27, 2.32, 19.88], [3.27, 17.09, 19.88], [3.27, 0.41, 19.88], [1.64, 9.04, 20.83], [1.64, 4.31, 20.83], [1.64, 13.14, 20.83], [1.64, 6.26, 20.83], [1.64, 11.23, 20.83], [0.0, 0.05, 21.77], [0.0, 10.88, 21.77], [0.0, 17.68, 21.77], [0.0, 6.86, 21.77], [0.0, 19.54, 21.77], [0.0, 8.71, 21.77], [0.0, 14.15, 21.77], [0.0, 3.33, 21.77], [1.63, 19.86, 22.71], [1.63, 15.13, 22.71], [1.63, 2.32, 22.71], [1.63, 17.09, 22.71], [1.63, 0.41, 22.71], [3.24, 9.11, 23.68], [3.27, 4.28, 23.61], [3.26, 13.15, 23.68], [3.26, 6.26, 23.6], [3.23, 11.22, 23.74], [1.67, 0.01, 24.61], [1.59, 10.9, 24.75], [1.66, 17.71, 24.6], [1.61, 6.87, 24.46], [1.67, 19.56, 24.64], [1.6, 8.71, 24.67], [1.63, 14.1, 24.59], [1.64, 3.34, 24.5], [0.03, 19.88, 25.65], [0.0, 15.16, 25.51], [0.02, 2.27, 25.46], [0.03, 17.13, 25.5], [0.03, 0.39, 25.55], [1.56, 9.02, 26.6], [1.65, 4.23, 26.39], [1.61, 13.08, 26.61], [1.61, 6.18, 26.31], [1.5, 11.11, 26.77], [0.08, 0.14, 27.48], [3.12, 10.67, 27.81], [0.06, 17.76, 27.45], [3.23, 6.83, 26.95], [0.08, 19.64, 27.6], [3.21, 8.48, 27.57], [-0.0, 14.17, 27.35], [0.03, 3.32, 27.24], [1.72, 20.1, 28.66], [1.66, 15.23, 28.05], [1.69, 2.37, 28.12], [1.7, 17.11, 28.22], [1.71, 0.56, 28.47], [2.17, 0.51, 50.95], [0.54, 21.1, 51.04], [2.17, 19.27, 50.27], [2.16, 1.83, 49.67], [0.53, 18.08, 49.08], [0.53, 0.7, 48.22], [2.17, 3.24, 48.43], [2.17, 20.44, 48.02], [0.53, 4.17, 47.91], [0.54, 19.44, 47.59], [2.17, 16.87, 47.56], [2.17, 1.86, 46.76], [0.53, 18.26, 46.09], [0.53, 3.2, 45.41], [2.17, 0.62, 45.29], [2.17, 15.88, 45.04], [0.53, 21.29, 44.89], [0.53, 16.85, 44.63], [2.17, 19.42, 44.55], [2.17, 2.03, 43.83], [0.53, 18.06, 43.14], [0.53, 0.67, 42.41], [2.17, 3.23, 42.33], [2.17, 20.44, 42.06], [0.53, 4.21, 41.94], [0.53, 19.47, 41.67], [2.17, 16.9, 41.59], [2.17, 1.83, 40.86], [0.53, 18.26, 40.17], [0.53, 3.19, 39.44], [2.17, 0.62, 39.36], [2.17, 15.88, 39.1], [0.53, 21.29, 38.96], [0.53, 16.85, 38.7], [2.17, 19.42, 38.62], [2.17, 2.03, 37.9], [0.53, 18.06, 37.2], [0.53, 0.67, 36.48], [2.17, 3.23, 36.4], [2.17, 20.44, 36.13], [0.53, 4.21, 36.0], [0.53, 19.48, 35.71], [2.16, 16.9, 35.7], [2.14, 1.87, 34.93], [0.51, 18.21, 34.26], [0.44, 3.15, 33.35], [2.06, 0.54, 33.54], [2.15, 15.84, 33.36], [0.43, 21.12, 33.22], [0.51, 16.73, 32.85], [2.11, 19.31, 32.74], [1.99, 1.81, 32.0], [0.22, 17.7, 31.26], [0.29, 0.41, 30.83], [1.83, 19.94, 30.38], [1.84, 17.78, 30.16], [2.17, 11.33, 50.95], [0.54, 10.27, 51.04], [2.17, 8.45, 50.27], [2.16, 12.65, 49.67], [0.53, 7.26, 49.08], [0.53, 11.52, 48.22], [2.17, 14.06, 48.43], [2.17, 9.61, 48.02], [0.53, 14.99, 47.91], [0.54, 8.62, 47.59], [2.17, 6.04, 47.56], [2.17, 12.68, 46.76], [0.53, 7.44, 46.09], [0.53, 14.02, 45.41], [2.17, 11.44, 45.29], [2.17, 5.06, 45.04], [0.53, 10.47, 44.89], [0.53, 6.03, 44.63], [2.17, 8.6, 44.55], [2.17, 12.85, 43.83], [0.53, 7.24, 43.14], [0.53, 11.49, 42.41], [2.17, 14.06, 42.33], [2.17, 9.62, 42.06], [0.53, 15.03, 41.94], [0.53, 8.65, 41.67], [2.17, 6.08, 41.59], [2.17, 12.65, 40.86], [0.53, 7.44, 40.17], [0.53, 14.01, 39.44], [2.17, 11.44, 39.36], [2.17, 5.06, 39.1], [0.53, 10.47, 38.96], [0.53, 6.03, 38.7], [2.17, 8.6, 38.62], [2.17, 12.85, 37.9], [0.53, 7.24, 37.2], [0.53, 11.49, 36.48], [2.17, 14.06, 36.4], [2.17, 9.62, 36.13], [0.53, 15.03, 36.0], [0.53, 8.62, 35.75], [2.17, 6.05, 35.58], [2.2, 12.6, 34.97], [0.55, 7.43, 34.19], [0.62, 14.03, 33.62], [2.32, 11.51, 33.42], [2.16, 5.17, 32.88], [0.67, 10.52, 32.92], [0.53, 6.11, 32.44], [2.21, 8.64, 32.8], [2.44, 12.95, 32.03], [0.57, 7.69, 31.17], [0.87, 11.89, 30.78], [2.72, 10.46, 29.5], [0.01, 8.47, 29.61]], "largest_force_eV_per_A": 0.05}, "notes_on_the_results": {"warnings": ["Alone, the slab of Al₄SiC₄ has states deep in its gap, as a face that isn't fully reconstructed does. Its bare levels, the dipole and the work may therefore be far from a real surface's, and so may the line-up where the crystals hardly bond.", "In the slab of SrZnO₂, the elements' potentials have shifted from the bulk's by amounts that differ by 0.31 eV, and their mean places its edges.", "SrZnO₂'s bare levels, and so the dipole, are those of its partly filled plane, and may be far from a real surface's. So may the line-up, where the crystals hardly bond.", "The joined cell has next to no gap in r²SCAN, so the offsets depend on how the states there are filled.", "The joined cell has rearranged, moving an atom of Zn in SrZnO₂ by 2.2 Å, and another search could end elsewhere.", "The crystals have begun to react or mix, and the values include that. These atoms have lost at least half of their shortest bonds to their own crystal, and are bonded to the other: 2 O of SrZnO₂ (from Zn to Al)."]}, "run_times": ["structure search with the learned potential PET-MAD and D3 (256 atoms): 594 s on 16 vCPUs (Intel Xeon).", "r²SCAN+rVV10 potentials and edges of a bulk crystal in our DFT code, 2 runs (16 to 18 atoms): 5 to 10 s each on 16 vCPUs (AMD EPYC, Intel Xeon).", "HSE06 band edges of a bulk crystal in our DFT code, 2 runs (16 to 18 atoms): 8 s each on 16 vCPUs (AMD EPYC).", "r²SCAN+rVV10 relaxation of a slab in our DFT code, 5 runs (112 to 256 atoms): 182 to 2,337 s each on 16 vCPUs (AMD EPYC, Intel Xeon).", "r²SCAN+rVV10 single point of a slab in our DFT code, 2 runs (256 atoms): 235 to 379 s each on 60 vCPUs (AMD EPYC).", "r²SCAN+rVV10 single point of a slab in our DFT code, 3 runs (112 to 144 atoms): 93 to 133 s each on 16 vCPUs (AMD EPYC, Intel Xeon)."]}